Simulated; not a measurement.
{"property": "segregation of a dopant, solute or vacancy to a planar fault", "host": "SiC", "host_structure": "zinc-blende", "fault": "extrinsic stacking fault on (1 1 1)", "guest": "As on a site of Si, at a charge of +1", "series": ["Guests on sites of Si at the extrinsic stacking fault on (1 1 1) in zinc-blende SiC"], "definition": "A segregation energy is that of the cell with the guest at a site, less that with it at the reference, 11.6 Å from the fault's middle. A negative one means that the fault binds the guest. The cell has a uniform background of opposite charge, and no free carriers. The record is for this charge alone, which needn't be the stable one. The fault is polar: in r²SCAN an electron's potential energy steps by +0.253 eV across it, as the height rises towards the cation face. So a positive guest lies 0.253 eV higher anywhere below the fault, until free carriers screen the step. Its energies are shifted to count from the crystal on the other side, with the repeated cell's own field taken out. Every method takes r²SCAN's step, so they agree more than they otherwise would.", "method": "r²SCAN, with plane waves and PAW, in a fixed periodic cell of 240 sites, in which the faults lie 25 Å apart and the guest 10.7 Å from its images. The learned potential PET-MAD, which knows no charge, relaxed 24 starts, with the guest or its neighbours pushed off each site. r²SCAN relaxed every atom, from each ideal site, shaken and without symmetry. The plane waves faded out smoothly about a cutoff of 390 eV, with Gaussian smearing of 0.01 eV, and energies are taken to zero width. The k-mesh was 2×2×1, shifted off Γ. The DFT code's search for lower electronic states ran on each final structure, and included magnetic ones. HSE06 and PBEsol repeated the main sites as single points on r²SCAN's structures, at 390 and 390 eV. The structures were scaled by 1.000 for PBEsol, which brings the pure host to that functional's own volume. There is no spin–orbit coupling, and no vibration or temperature. Neighbours are listed out to 2.30 Å, or to 1.22 times the nearest one's distance if that is more.", "known_errors": "No segregation energy has been checked against a measurement. Wider or longer cells moved ten guests' energies by 0.003 eV (3%) on average, and at most by 0.019. A search with about three times the starts, and harder shakes, changed one of 32 cases drawn at random by over 0.01 eV: an interstitial H, by 0.08. None of those guests had a lone pair.", "segregation_energy_on_the_site_nearest_the_fault's_middle_eV": {"r2SCAN": 0.168, "HSE06": 0.168, "PBEsol": 0.166}, "agreement": "The methods agree on the sign. They span 0.002, or 1% of their mean size.", "lowest_site_near_the_fault": {"height_ang": 4.09, "segregation_energy_eV": {"r2SCAN": 0.036, "HSE06": 0.033, "PBEsol": 0.036}}, "sites": [{"height_ang": -0.95, "segregation_energy_eV": {"r2SCAN": 0.168, "HSE06": 0.168, "PBEsol": 0.166}, "r2SCAN": {"without_the_guest": {"stacking": "cubic", "neighbours_ang": "4 C at 1.885", "bader_charge_e": 2.9}, "neighbours_ang": "4 C at 1.923", "move_off_the_site_ang": 0.01, "bader_charge_e": 1.41, "gap_on_a_mesh_that_misses_the_band_edges_eV": 2.25}}, {"height_ang": 1.57, "segregation_energy_eV": {"r2SCAN": 0.105, "HSE06": 0.107, "PBEsol": 0.108}, "r2SCAN": {"without_the_guest": {"stacking": "hexagonal", "neighbours_ang": "3 C at 1.888, 1 C at 1.893", "bader_charge_e": 2.88}, "neighbours_ang": "3 C at 1.929, 1 C at 1.935", "move_off_the_site_ang": 0.0, "bader_charge_e": 1.36, "gap_on_a_mesh_that_misses_the_band_edges_eV": 2.3}}, {"height_ang": -3.47, "segregation_energy_eV": {"r2SCAN": 0.233}, "r2SCAN": {"without_the_guest": {"stacking": "hexagonal", "neighbours_ang": "3 C at 1.888, 1 C at 1.893", "bader_charge_e": 2.88}, "neighbours_ang": "3 C at 1.929, 1 C at 1.935", "move_off_the_site_ang": 0.0, "bader_charge_e": 1.37, "gap_on_a_mesh_that_misses_the_band_edges_eV": 2.14}}, {"height_ang": 4.09, "segregation_energy_eV": {"r2SCAN": 0.036, "HSE06": 0.033, "PBEsol": 0.036}, "r2SCAN": {"without_the_guest": {"stacking": "cubic", "neighbours_ang": "4 C at 1.885", "bader_charge_e": 2.9}, "neighbours_ang": "4 C at 1.924", "move_off_the_site_ang": 0.01, "bader_charge_e": 1.41, "gap_on_a_mesh_that_misses_the_band_edges_eV": 2.27}}, {"height_ang": -11.01, "segregation_energy_eV": {"r2SCAN": 0.253}, "r2SCAN": {"without_the_guest": {"stacking": "cubic", "neighbours_ang": "4 C at 1.886", "bader_charge_e": 2.89}, "neighbours_ang": "4 C at 1.927", "move_off_the_site_ang": 0.0, "bader_charge_e": 1.38, "gap_on_a_mesh_that_misses_the_band_edges_eV": 1.96}}, {"height_ang": 11.64, "role": "the reference", "stands_at_eV": 0.0, "r2SCAN": {"without_the_guest": {"stacking": "cubic", "neighbours_ang": "4 C at 1.886", "bader_charge_e": 2.89}, "neighbours_ang": "4 C at 1.927", "move_off_the_site_ang": 0.0, "bader_charge_e": 1.38, "gap_on_a_mesh_that_misses_the_band_edges_eV": 2.0}}], "clean_fault_r2SCAN": {"energy_mJ_per_m2": -1.5, "expansion_along_the_normal_ang": 0.015, "volume_for_each_site_ang3": 10.34}, "perfect_crystal_r2SCAN": {"space_group": "F-43m (216)", "unstrained_cell_to_which_the_indices_refer": {"a_ang": 4.356, "b_ang": 4.356, "c_ang": 4.356, "alpha": 90.0, "beta": 90.0, "gamma": 90.0}, "bulk_modulus_at_fixed_shape_and_sites_GPa": 227, "unstrained_gap_eV": 1.72}, "structures_r2SCAN": {"about": "The atoms are those nearest the guest, in Å from it, with z along the fault's normal.", "cell_ang": [[9.241, -5.336, 0.0], [0.0, 10.671, 0.0], [0.0, 0.0, 25.167]], "at_a_height_of_-0.95_ang": ["As 0.000 0.000 0.000", "C 0.000 0.000 1.922", "C -1.570 -0.906 -0.644", "C 1.570 -0.906 -0.645", "C 0.000 1.813 -0.644", "Si 1.563 2.685 0.002", "Si 3.107 0.011 0.002", "Si -1.544 -2.696 0.002", "Si 1.544 -2.696 0.002", "Si -3.107 0.011 0.002", "Si -1.563 2.685 0.002", "Si 1.564 0.903 2.534", "Si 0.000 -1.805 2.534", "Si -1.564 0.903 2.534", "Si -1.548 -0.893 -2.558", "Si 1.548 -0.893 -2.558", "Si 0.000 1.787 -2.558", "C 0.000 0.000 -3.152"], "at_the_reference": ["As 0.000 0.000 0.000", "C 1.573 0.908 -0.643", "C 0.000 -1.817 -0.643", "C -1.573 0.908 -0.643", "C 0.000 0.000 1.928", "Si 1.544 2.697 0.008", "Si 3.108 -0.011 0.008", "Si -1.563 -2.686 0.008", "Si 1.563 -2.686 0.008", "Si -3.108 -0.011 0.008", "Si -1.544 2.697 0.008", "Si -1.564 -0.903 2.535", "Si 1.564 -0.903 2.535", "Si 0.000 1.805 2.535", "Si 1.545 0.892 -2.552", "Si 0.000 -1.784 -2.552", "Si -1.545 0.892 -2.552"]}, "run_times": ["r²SCAN relaxation of the perfect crystal, in the DFT code (2 atoms): 8 s on 8 vCPUs (AMD EPYC).", "r²SCAN relaxation of a fault, with single points of it and of the perfect crystal, in the DFT code, 2 runs (20 to 38 atoms): 52 to 78 s each on 16 vCPUs (AMD EPYC, Intel Xeon 6975P-C).", "a search of a guest's sites and forms on the learned potential PET-MAD (240 atoms): 147 s on 16 vCPUs (AMD EPYC).", "r²SCAN runs of the wide cell without a guest, in the DFT code, 2 runs (240 atoms): 28 to 117 s each on 16 vCPUs (AMD EPYC 9755, Intel Xeon).", "r²SCAN relaxation and single point of a guest at one site, in the DFT code, 6 runs (240 atoms): 156 to 361 s each on 16 vCPUs (Intel Xeon).", "HSE06 single points on r²SCAN's structures, in the DFT code (240 atoms): 987 s on 32 vCPUs (Intel Xeon).", "PBEsol search for the perfect crystal's volume, in the DFT code (2 atoms): 3 s on 8 vCPUs (AMD EPYC).", "PBEsol single points on r²SCAN's structures, in the DFT code, 4 runs (240 atoms): 74 to 102 s each on 16 vCPUs (Intel Xeon 6975P-C)."]}